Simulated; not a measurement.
{"title": "Ordered monolayers of R–PO(OH)₂ (R = 1H,1H,2H,2H-perfluorodecyl) on bare CoSi₂(111), ending in a Si–Co–Si trilayer", "method": "Plane-wave PAW DFT in VASP 6.6.1, at 0 K with no vibrations. rev-vdW-DF2 relaxed the structures, and r²SCAN+rVV10, optB88-vdW and BEEF-vdW are single points on those. The three vdW-DFs use VASP's recommended PAW datasets at 500 eV, and r²SCAN+rVV10 harder ones at 600 eV. The single points have real-space projectors, a dipole correction and on a metal a finer mesh of k-points than the relaxations. Smearing is Gaussian, of 0.15 eV on a metal and otherwise 0.03, and energies are extrapolated to none. At each density, rigid molecules with extended chains were packed from random starts, the learned potential PET-MAD-S with D3 relaxed and varied the best of those, and DFT relaxed the lowest few. The free molecule is the lowest of up to four conformers, with its chain extended. A second search on the potential began from the lowest arrangements of the heads and their protons that it had found with ethyl tails.", "known_errors": "This kind of calculation missed our marks against measured monolayers, each of which was compared at its measured density, or else at the one with the lowest energy per molecule. For 33 layers the change of work function was off by 0.5 to 0.6 eV (69 to 87%, by the functional), mostly too negative, which is about as poor as guessing one value. Only 8 of those were measured from a clean face, and there rev-vdW-DF2 was off by 0.4 eV (56%). The tilts of 22 were off by 23° (109%), mostly too large. The thicknesses of 13 were off by 18%, and the densities of 18 by 19%, both mostly too small. The energies are unchecked. A second, harder search of 55 random layers found a packing over 0.1 eV lower for 3 of them, by up to 0.3 eV (16%). It moved their changes of work function, which depend strongly on the packing, by about 0.14 eV (12%) on average, and by up to 1.6 eV. Finer k-points moved 16 layers' energies by at most 0.02 eV (0.3% on average). The layer is a perfect crystal with at most three molecules in its cell, on a flat face. So small a cell can space the heads unevenly, which overstates a layer's crowding. A real layer has disordered chains, domains and pinholes, and may rebuild the face, as thiolates do on Cu, Ag and Au by binding adatoms. The search started from the stated form of the head, with acidic protons free to move, so another form may be lower. No barrier to forming the layer, or to its falling apart, was calculated. The energies leave out the entropy that a gas loses on binding, and any solvent, so they don't by themselves say which density forms. ", "face": {"name": "bare CoSi₂(111), ending in a Si–Co–Si trilayer", "made": "The slab was cut from the bulk crystal, with 3 Si–Co–Si trilayers. The lowest is held at the bulk's places. It keeps the lattice constants of r²SCAN+rVV10, and was relaxed again in each layer's own cell."}, "molecule": {"formula": "C₁₀H₆F₁₇O₃P", "smiles": "OP(=O)(O)CCC(F)(F)C(F)(F)C(F)(F)C(F)(F)C(F)(F)C(F)(F)C(F)(F)C(F)(F)F", "R": "1H,1H,2H,2H-perfluorodecyl"}, "equation": "R–PO(OH)₂ → RPO₃H* + ½ H₂", "notation": "* marks what is on the face, and a negative energy is downhill from the clean face and the gas. A tilt is from the face's normal, and the thickness runs from the clean face's highest atom to each molecule's highest, both other than H, and is averaged over the cell's molecules. The change of work function is that of the vacuum level over the face, against that under the slab.", "layers": [{"molecules_per_nm²": 3.28, "area_per_molecule_Å²": 30.5, "molecules_in_the_cell": 2, "k_points": "5×7", "energy_of_the_equation_per_molecule_eV": {"rev-vdW-DF2": -2.57, "r²SCAN+rVV10": -3.14, "optB88-vdW": -2.98, "BEEF-vdW": -2.43}, "energy_per_area_in_rev-vdW-DF2_eV_per_nm²": -8.4, "change_of_work_function_eV": {"rev-vdW-DF2": -1.05, "r²SCAN+rVV10": -1.23, "optB88-vdW": -1.03, "BEEF-vdW": -1.01}, "work_function_of_the_clean_slab_eV": {"rev-vdW-DF2": 5.32, "r²SCAN+rVV10": 5.34, "optB88-vdW": 5.32, "BEEF-vdW": 5.37}, "tilt_of_each_tail_degrees": [41, 34], "thickness_Å": 14.3, "gauche_bonds_within_the_cell's_tails": 0, "each_molecule's_bonds_to_the_face_Å": ["O–Si 1.82", "O–Si 1.82, O–Si 1.82, O–Si 1.85"], "packings_relaxed_with_the_potential": 236, "DFT's_other_packings_above_it_eV_per_molecule": [0.11, 0.22, 0.27], "doubts": ["Some of these results are doubtful; see the notes after them."], "notes_on_the_results": {"doubts": ["A proton has passed between the cell's heads, which hold 0 and 2 acidic H, so the equation gives only their average form.", "One of the face's Co has moved by 1.0 Å under the layer, and the values include that change of the face."]}}, {"molecules_per_nm²": 2.73, "area_per_molecule_Å²": 36.6, "molecules_in_the_cell": 1, "k_points": "7×7", "energy_of_the_equation_per_molecule_eV": {"rev-vdW-DF2": -2.43, "r²SCAN+rVV10": -2.91, "optB88-vdW": -2.81, "BEEF-vdW": -2.34}, "energy_per_area_in_rev-vdW-DF2_eV_per_nm²": -6.6, "change_of_work_function_eV": {"rev-vdW-DF2": -0.97, "r²SCAN+rVV10": -1.14, "optB88-vdW": -0.96, "BEEF-vdW": -0.94}, "work_function_of_the_clean_slab_eV": {"rev-vdW-DF2": 5.31, "r²SCAN+rVV10": 5.34, "optB88-vdW": 5.31, "BEEF-vdW": 5.36}, "tilt_of_each_tail_degrees": [47], "thickness_Å": 12.7, "gauche_bonds_within_the_cell's_tails": 0, "each_molecule's_bonds_to_the_face_Å": ["O–Si 1.78, O–Si 1.80"], "packings_relaxed_with_the_potential": 240, "DFT's_other_packings_above_it_eV_per_molecule": [0.0, 0.14, 0.16], "notes_on_the_results": {"doubts": ["One of the face's Co has moved by 0.8 Å under the layer, and the values include that change of the face."]}}, {"molecules_per_nm²": 2.34, "area_per_molecule_Å²": 42.7, "molecules_in_the_cell": 2, "k_points": "3×7", "energy_of_the_equation_per_molecule_eV": {"rev-vdW-DF2": -2.36, "r²SCAN+rVV10": -2.67, "optB88-vdW": -2.8, "BEEF-vdW": -2.27}, "energy_per_area_in_rev-vdW-DF2_eV_per_nm²": -5.5, "change_of_work_function_eV": {"rev-vdW-DF2": -0.64, "r²SCAN+rVV10": -0.74, "optB88-vdW": -0.62, "BEEF-vdW": -0.61}, "work_function_of_the_clean_slab_eV": {"rev-vdW-DF2": 5.31, "r²SCAN+rVV10": 5.34, "optB88-vdW": 5.32, "BEEF-vdW": 5.37}, "tilt_of_each_tail_degrees": [47, 54], "thickness_Å": 11.9, "gauche_bonds_within_the_cell's_tails": 0, "each_molecule's_bonds_to_the_face_Å": ["O–Si 1.72", "O–Si 1.75, O–Si 1.78"], "packings_relaxed_with_the_potential": 236, "DFT's_other_packings_above_it_eV_per_molecule": [0.04, 0.09, 0.1]}], "between_the_densities": {"molecules_per_nm²_with_the_lowest_energy_per_molecule": {"rev-vdW-DF2": 3.28, "r²SCAN+rVV10": 3.28, "optB88-vdW": 3.28, "BEEF-vdW": 3.28}, "one_density_is_within_0.05_eV_of_the_lowest_in_every_method": true, "energy_of_each_added_molecule_eV": {"from 2.34 to 2.73 per nm²": {"rev-vdW-DF2": -2.8, "r²SCAN+rVV10": -4.4, "optB88-vdW": -2.9, "BEEF-vdW": -2.8}, "from 2.73 to 3.28 per nm²": {"rev-vdW-DF2": -3.3, "r²SCAN+rVV10": -4.3, "optB88-vdW": -3.8, "BEEF-vdW": -2.9}}, "note": "An added molecule's energy is a small difference between two layers, which magnifies their errors several times."}, "structure_of_one_layer": {"molecules_per_nm²": 3.28, "cell_Å": [[-9.382, 3.25, 0.0], [0.0, -6.5, 0.0], [0.0, 0.0, 42.0]], "atoms_Å": ["Si -1.88 -3.25 1.00 held", "Co 0.00 -4.33 1.77 held", "Si -3.75 -2.17 2.53 held", "Si -5.63 -1.08 4.01", "Co -7.49 -2.22 4.92", "Si -7.48 -0.02 5.37", "Si -4.24 -1.89 7.09", "Co -6.26 -2.87 7.61", "Si -6.30 -0.69 8.41", "Si -3.75 0.00 1.00 held", "Co -1.88 -1.08 1.77 held", "Si -5.63 1.08 2.53 held", "Si -7.52 2.14 4.03", "Co -9.41 1.04 5.00", "Si -9.39 3.22 5.51", "Si -6.24 1.45 7.12", "Co -8.17 0.40 7.41", "Si -8.11 2.49 8.48", "Si -7.51 0.00 1.00 held", "Co -5.63 -1.08 1.77 held", "Si 0.00 -2.17 2.53 held", "Si -1.86 -1.07 4.05", "Co -3.75 -2.14 4.80", "Si -3.73 -0.00 5.49", "Si -10.06 1.46 7.30", "Co -2.48 -2.91 8.05", "Si -2.50 -0.67 8.63", "Si 0.00 0.00 1.00 held", "Co -7.51 2.17 1.77 held", "Si -1.88 -5.42 2.53 held", "Si -3.71 -4.32 4.04", "Co -5.58 1.08 4.89", "Si -5.59 -3.23 5.44", "Si -2.51 -5.04 7.28", "Co -4.40 0.32 7.64", "Si -4.41 -4.00 8.53", "Si -5.63 -3.25 1.00 held", "Co -3.75 -4.33 1.77 held", "Si -7.51 -2.17 2.53 held", "Si -9.40 -1.09 4.04", "Co -1.84 -5.36 5.04", "Si -2.01 -3.16 5.69", "Si -8.13 -1.78 7.17", "Co -10.00 3.65 7.68", "Si -9.89 -0.68 8.62", "O -4.58 -0.04 11.79", "P -3.36 -0.98 11.51", "O -2.41 -0.44 10.43", "O -3.89 -2.41 11.19", "C -2.50 -1.10 13.08", "C -3.36 -1.89 14.10", "C -2.52 -2.87 14.88", "F -1.54 -2.21 15.58", "F -1.87 -3.75 14.02", "C -3.37 -3.73 15.87", "F -4.11 -2.86 16.62", "F -4.23 -4.49 15.11", "C -2.60 -4.68 16.84", "F -1.76 -3.91 17.58", "F -1.87 -5.56 16.08", "C -3.50 -5.53 17.81", "F -4.33 -4.69 18.50", "F -4.26 -6.37 17.03", "C -2.71 -6.39 18.86", "F -1.98 -7.32 18.20", "F -1.88 -5.56 19.56", "C -3.63 -7.11 19.91", "F -4.67 -7.71 19.27", "F -4.12 -6.16 20.77", "C -2.90 -8.20 20.76", "F -2.68 -9.29 19.98", "F -1.70 -7.70 21.18", "C -3.68 -8.67 22.03", "F -3.72 -7.70 22.97", "F -4.95 -9.01 21.71", "F -3.06 -9.75 22.55", "H -3.61 -2.84 10.27", "H -2.25 -0.09 13.45", "H -1.56 -1.62 12.85", "H -4.15 -2.47 13.60", "H -3.85 -1.21 14.81", "O -9.26 -0.40 10.31", "P -7.99 0.44 10.65", "O -8.04 1.93 10.22", "O -6.67 -0.30 10.18", "C -7.85 0.44 12.44", "C -7.87 -0.99 13.00", "C -7.58 -0.98 14.49", "F -8.44 -0.12 15.13", "F -6.30 -0.53 14.73", "C -7.72 -2.40 15.14", "F -8.92 -2.94 14.74", "F -6.72 -3.18 14.63", "C -7.66 -2.42 16.71", "F -8.73 -1.71 17.18", "F -6.51 -1.80 17.11", "C -7.71 -3.86 17.35", "F -8.85 -4.48 16.93", "F -6.63 -4.56 16.91", "C -7.71 -3.86 18.93", "F -6.53 -3.32 19.36", "F -8.73 -3.07 19.36", "C -7.88 -5.28 19.58", "F -6.96 -6.13 19.04", "F -9.13 -5.74 19.29", "C -7.70 -5.29 21.14", "F -6.39 -5.07 21.43", "F -8.44 -4.30 21.70", "C -8.10 -6.64 21.82", "F -9.43 -6.86 21.74", "F -7.44 -7.67 21.25", "F -7.76 -6.57 23.13", "H -5.33 -0.09 11.11", "H -8.68 1.03 12.85", "H -6.91 0.96 12.70", "H -7.11 -1.62 12.51", "H -8.85 -1.45 12.82"]}, "run_times": ["rev-vdW-DF2 relaxation of a molecule in VASP, with the learned potential PET-MAD-S choosing the steps, 3 runs (37 atoms): 749 to 2,086 s each on 32 vCPUs (AMD EPYC).", "single points of a molecule in VASP, in rev-vdW-DF2, optB88-vdW, BEEF-vdW (37 atoms): 1,159 s on 32 vCPUs (AMD EPYC).", "single points of a molecule in VASP, in r²SCAN+rVV10 (37 atoms): 684 s on 32 vCPUs (AMD EPYC).", "rev-vdW-DF2 relaxation of a molecule in VASP, with the learned potential PET-MAD-S choosing the steps (2 atoms): 160 s on 8 vCPUs (AMD EPYC).", "single points of a molecule in VASP, in rev-vdW-DF2, optB88-vdW, BEEF-vdW (2 atoms): 206 s on 8 vCPUs (AMD EPYC).", "single points of a molecule in VASP, in r²SCAN+rVV10 (2 atoms): 183 s on 8 vCPUs (AMD EPYC).", "search over packings with the learned potential PET-MAD-S and D3, 12 runs (69 to 135 atoms): 482 to 966 s each on 32 vCPUs (AMD EPYC, Intel Xeon).", "rev-vdW-DF2 relaxation in VASP, with the learned potential PET-MAD-S choosing the steps, 14 runs (63 to 135 atoms): 4,468 to 24,288 s each on 32 vCPUs (AMD EPYC, Intel Xeon).", "rev-vdW-DF2 relaxation in VASP, with the learned potential PET-MAD-S choosing the steps, 4 runs (27 to 45 atoms): 1,253 to 5,258 s each on 16 vCPUs (AMD EPYC, Intel Xeon).", "single points in VASP, in rev-vdW-DF2, optB88-vdW, BEEF-vdW, 4 runs (63 to 135 atoms): 1,844 to 8,296 s each on 32 vCPUs (AMD EPYC, Intel Xeon).", "single points in VASP, in r²SCAN+rVV10, 6 runs (27 to 135 atoms): 3,649 to 29,634 s each on 32 vCPUs (AMD EPYC).", "single points in VASP, in rev-vdW-DF2, with spin, 3 runs (63 to 135 atoms): 1,030 to 2,880 s each on 32 vCPUs (AMD EPYC).", "single points in VASP, in rev-vdW-DF2, optB88-vdW, BEEF-vdW, 2 runs (27 to 45 atoms): 4,463 to 5,196 s each on 16 vCPUs (AMD EPYC).", "search over packings with the learned potential PET-MAD-S and D3, 6 runs (39 to 63 atoms): 177 to 638 s each on 16 vCPUs (Intel Xeon)."]}